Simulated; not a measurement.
{"series": "Wet etching of Hf(OH)₃–OHf(OH)₃ by HF", "what_changes": "the number of explicit waters", "about": "These values are gathered from the members' own records, and the series may have further members that aren't given here. A pair of members is compared in the methods that have both. The methods disagree on it if two put it in opposite orders, each by more than any stated margin, and it's otherwise too close to tell if one is within that margin. Signs are counted likewise. A percentage is null where the mean size is within the margin. Agreement between methods doesn't show that they're right.", "quantities": [{"quantity": "the free-energy barrier at 25 °C, in kJ/mol, as the largest rise from the separate reactants, their complex or an intermediate", "methods_and_checks": ["Each cluster is a free molecule, whose name gives the bond that breaks after a dash, or as atoms 1 and 2 of its SMILES, and one step's rate isn't a film's etch rate. The functionals' values are def2-TZVPD single points by PySCF 2.15.1, in SMD water unless another continuum is named, on B3LYP-D4's structures, which a learned potential proposed, and with B3LYP-D4's vibrations. Any CCSD(T) is Psi4 1.11's DLPNO, with MP2's correction to the basis limit and ωB97M-V's solvation. The separate reactants are the cluster alone, and the etchant with its waters, each at 1 mol/L but for water, which is pure. Every method's barrier is along the path whose top is the lowest found by ωB97M-V, though it may start from a minimum beside that path, and every method's highest free energy is on that same path, which needn't be the lowest by the other methods. These calculations missed their check against measurements. ωB97M-V's barriers are 13 kJ/mol (17%) off on average for molecules in water, and order 49 of 53 clearly different pairs rightly, but its differences are about as far off as the measured ones are large. Against films' etch rates it's 27 kJ/mol (30%) off for Si, Ge and their compounds, and 44 (54%) too low for metals' oxides. It orders only 24 of 35 clear pairs of films rightly, and wrongly makes nitride faster than silica in dilute HF, and Ge slower than Si in H₂O₂.", "A metal starts with at most four neighbours here, fewer than it has in many solids, and so may react far more easily than its film. Its levels include its uptake of water, which is taken to be fast, so they aren't like for like with a nonmetal's. It can take up only the case's own few waters, which it shares with any second metal, so it may still have too few."], "members": [{"member": "no further water molecules", "note": "Binding first.", "ωB97M-V": 68.3, "PBE0-D3(BJ)": 60.9, "r²SCAN-D4": 60.3, "LC-ωPBE-D3(BJ)": 64.1, "ωB97M-V in C-PCM": 92.7}, {"member": "1 further water molecule", "note": "Binding first.", "ωB97M-V": 68.1, "PBE0-D3(BJ)": 61.6, "r²SCAN-D4": 64.4, "LC-ωPBE-D3(BJ)": 66.7, "ωB97M-V in C-PCM": 77.7}, {"member": "2 further water molecules", "note": "Binding first.", "ωB97M-V": 53.6, "PBE0-D3(BJ)": 44.3, "r²SCAN-D4": 47.0, "LC-ωPBE-D3(BJ)": 51.4, "ωB97M-V in C-PCM": 79.6}, {"member": "3 further water molecules", "note": "Binding first.", "ωB97M-V": 58.2, "PBE0-D3(BJ)": 49.6, "r²SCAN-D4": 50.5, "LC-ωPBE-D3(BJ)": 57.1, "ωB97M-V in C-PCM": 69.4}, {"member": "4 further water molecules", "note": "Binding first.", "ωB97M-V": 55.3, "PBE0-D3(BJ)": 48.4, "r²SCAN-D4": 48.1, "LC-ωPBE-D3(BJ)": 54.6}, {"member": "6 further water molecules", "note": "Binding first.", "ωB97M-V": 53.0, "PBE0-D3(BJ)": 55.4, "r²SCAN-D4": 52.1, "LC-ωPBE-D3(BJ)": 55.3, "ωB97M-V in C-PCM": 42.1}]}, {"quantity": "the path's highest free energy above the separate reactants at 25 °C, in kJ/mol", "methods_and_checks": ["Each cluster is a free molecule, whose name gives the bond that breaks after a dash, or as atoms 1 and 2 of its SMILES, and one step's rate isn't a film's etch rate. The functionals' values are def2-TZVPD single points by PySCF 2.15.1, in SMD water unless another continuum is named, on B3LYP-D4's structures, which a learned potential proposed, and with B3LYP-D4's vibrations. Any CCSD(T) is Psi4 1.11's DLPNO, with MP2's correction to the basis limit and ωB97M-V's solvation. The separate reactants are the cluster alone, and the etchant with its waters, each at 1 mol/L but for water, which is pure. Every method's barrier is along the path whose top is the lowest found by ωB97M-V, though it may start from a minimum beside that path, and every method's highest free energy is on that same path, which needn't be the lowest by the other methods. These calculations missed their check against measurements. ωB97M-V's barriers are 13 kJ/mol (17%) off on average for molecules in water, and order 49 of 53 clearly different pairs rightly, but its differences are about as far off as the measured ones are large. Against films' etch rates it's 27 kJ/mol (30%) off for Si, Ge and their compounds, and 44 (54%) too low for metals' oxides. It orders only 24 of 35 clear pairs of films rightly, and wrongly makes nitride faster than silica in dilute HF, and Ge slower than Si in H₂O₂.", "A metal starts with at most four neighbours here, fewer than it has in many solids, and so may react far more easily than its film. Its levels include its uptake of water, which is taken to be fast, so they aren't like for like with a nonmetal's. It can take up only the case's own few waters, which it shares with any second metal, so it may still have too few."], "members": [{"member": "no further water molecules", "ωB97M-V": -9.5, "PBE0-D3(BJ)": -12.6, "r²SCAN-D4": -16.7, "LC-ωPBE-D3(BJ)": -10.7, "ωB97M-V in C-PCM": -4.1}, {"member": "1 further water molecule", "ωB97M-V": -11.0, "PBE0-D3(BJ)": -4.4, "r²SCAN-D4": -14.9, "LC-ωPBE-D3(BJ)": -7.3, "ωB97M-V in C-PCM": -21.8}, {"member": "2 further water molecules", "ωB97M-V": -38.9, "PBE0-D3(BJ)": -23.5, "r²SCAN-D4": -39.3, "LC-ωPBE-D3(BJ)": -36.2, "ωB97M-V in C-PCM": -63.1}, {"member": "3 further water molecules", "ωB97M-V": -73.8, "PBE0-D3(BJ)": -45.0, "r²SCAN-D4": -67.1, "LC-ωPBE-D3(BJ)": -68.9, "ωB97M-V in C-PCM": -94.9}, {"member": "4 further water molecules", "ωB97M-V": -81.6, "PBE0-D3(BJ)": -57.1, "r²SCAN-D4": -79.3, "LC-ωPBE-D3(BJ)": -78.0, "ωB97M-V in C-PCM": -109.8}, {"member": "6 further water molecules", "ωB97M-V": -107.9, "PBE0-D3(BJ)": -71.7, "r²SCAN-D4": -97.7, "LC-ωPBE-D3(BJ)": -101.1, "ωB97M-V in C-PCM": -144.6}], "agreement": {"margin": 4.0, "all methods": {"on_each_member's_sign": {"agree": 6, "disagree": 0}, "on_each_pair's_order": {"agree": 14, "disagree": 1}}, "PBE0-D3(BJ) against ωB97M-V": {"on_each_member's_sign": {"agree": 6, "disagree": 0}, "on_each_pair's_order": {"agree": 14, "disagree": 0, "too_close_to_tell": 1}, "mean_difference": 18.1, "mean_absolute_difference_as_percent_of_the_mean_size": 35.5, "mean_absolute_difference_in_changes_between_members_as_percent_of_their_mean_size": 36.8}, "r²SCAN-D4 against ωB97M-V": {"on_each_member's_sign": {"agree": 6, "disagree": 0}, "on_each_pair's_order": {"agree": 14, "disagree": 0, "too_close_to_tell": 1}, "mean_difference": 1.28, "mean_absolute_difference_as_percent_of_the_mean_size": 9.5, "mean_absolute_difference_in_changes_between_members_as_percent_of_their_mean_size": 16.4}, "LC-ωPBE-D3(BJ) against ωB97M-V": {"on_each_member's_sign": {"agree": 6, "disagree": 0}, "on_each_pair's_order": {"agree": 14, "disagree": 0, "too_close_to_tell": 1}, "mean_difference": 3.42, "mean_absolute_difference_as_percent_of_the_mean_size": 7.1, "mean_absolute_difference_in_changes_between_members_as_percent_of_their_mean_size": 6.3}, "ωB97M-V in C-PCM against ωB97M-V": {"on_each_member's_sign": {"agree": 6, "disagree": 0}, "on_each_pair's_order": {"agree": 14, "disagree": 0, "too_close_to_tell": 1}, "mean_difference": -19.3, "mean_absolute_difference_as_percent_of_the_mean_size": 39.2, "mean_absolute_difference_in_changes_between_members_as_percent_of_their_mean_size": 36.0}}}]}